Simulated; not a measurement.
{"property": "segregation of a dopant, solute or vacancy to a planar fault", "host": "AlAs", "host_structure": "zinc-blende", "fault": "intrinsic stacking fault on (1 1 1)", "guest": "Mg on a site of Al, at a charge of −1", "series": ["Guests on sites of Al at the intrinsic stacking fault on (1 1 1) in zinc-blende AlAs"], "definition": "A segregation energy is that of the cell with the guest at a site, less that with it at the reference, 12.7 Å from the fault's middle. A negative one means that the fault binds the guest. The cell has a uniform background of opposite charge, and no free carriers. The record is for this charge alone, which needn't be the stable one. The fault is polar: in r²SCAN an electron's potential energy steps by +0.049 eV across it, as the height rises towards the cation face. So a negative guest lies 0.049 eV higher anywhere above the fault, until free carriers screen the step. Its energies are shifted to count from the crystal on the other side, with the repeated cell's own field taken out. Every method takes r²SCAN's step, so they agree more than they otherwise would.", "method": "r²SCAN, with plane waves and PAW, in a fixed periodic cell of 192 sites, in which the faults lie 26 Å apart and the guest 13.9 Å from its images. The learned potential PET-MAD, which knows no charge, relaxed 20 starts, with the guest or its neighbours pushed off each site. r²SCAN relaxed every atom, from each ideal site, shaken and without symmetry. The plane waves faded out smoothly about a cutoff of 390 eV, with Gaussian smearing of 0.01 eV, and energies are taken to zero width. The k-mesh was 2×2×1, shifted off Γ. The DFT code's search for lower electronic states ran on each final structure, and included magnetic ones. HSE06 and PBEsol repeated the main sites as single points on r²SCAN's structures, at 300 and 300 eV. The structures were scaled by 0.999 for PBEsol, which brings the pure host to that functional's own volume. There is no spin–orbit coupling, and no vibration or temperature. Neighbours are listed out to 3.00 Å, or to 1.22 times the nearest one's distance if that is more.", "known_errors": "No segregation energy has been checked against a measurement. Wider or longer cells moved ten guests' energies by 0.003 eV (3%) on average, and at most by 0.019. A search with about three times the starts, and harder shakes, changed one of 32 cases drawn at random by over 0.01 eV: an interstitial H, by 0.08. None of those guests had a lone pair.", "segregation_energy_on_the_site_nearest_the_fault's_middle_eV": {"r2SCAN": -0.012, "HSE06": -0.011, "PBEsol": -0.007}, "agreement": "A method is within 0.01 of zero, so the sign is unsure. They span 0.005, or 50% of their mean size.", "lowest_site_near_the_fault": {"height_ang": -2.88, "segregation_energy_eV": {"r2SCAN": -0.017, "HSE06": -0.019, "PBEsol": -0.016}}, "sites": [{"height_ang": 0.41, "segregation_energy_eV": {"r2SCAN": -0.012, "HSE06": -0.011, "PBEsol": -0.007}, "r2SCAN": {"without_the_guest": {"stacking": "hexagonal", "neighbours_ang": "3 As at 2.461, 1 As at 2.467", "bader_charge_e": 2.11}, "neighbours_ang": "3 As at 2.560, 1 As at 2.567", "move_off_the_site_ang": 0.01, "bader_charge_e": 1.6, "gap_on_a_mesh_that_misses_the_band_edges_eV": 1.9}}, {"height_ang": -2.88, "segregation_energy_eV": {"r2SCAN": -0.017, "HSE06": -0.019, "PBEsol": -0.016}, "r2SCAN": {"without_the_guest": {"stacking": "hexagonal", "neighbours_ang": "3 As at 2.461, 1 As at 2.467", "bader_charge_e": 2.11}, "neighbours_ang": "3 As at 2.555, 1 As at 2.561", "move_off_the_site_ang": 0.0, "bader_charge_e": 1.6, "gap_on_a_mesh_that_misses_the_band_edges_eV": 1.94}}, {"height_ang": 3.7, "segregation_energy_eV": {"r2SCAN": 0.027}, "r2SCAN": {"without_the_guest": {"stacking": "cubic", "neighbours_ang": "4 As at 2.459", "bader_charge_e": 2.11}, "neighbours_ang": "3 As at 2.556, 1 As at 2.562", "move_off_the_site_ang": 0.01, "bader_charge_e": 1.6, "gap_on_a_mesh_that_misses_the_band_edges_eV": 1.91}}, {"height_ang": 10.25, "segregation_energy_eV": {"r2SCAN": 0.049}, "r2SCAN": {"without_the_guest": {"stacking": "cubic", "neighbours_ang": "4 As at 2.459", "bader_charge_e": 2.11}, "neighbours_ang": "3 As at 2.552, 1 As at 2.557", "move_off_the_site_ang": 0.0, "bader_charge_e": 1.6, "gap_on_a_mesh_that_misses_the_band_edges_eV": 2.0}}, {"height_ang": -12.72, "role": "the reference", "stands_at_eV": 0.0, "r2SCAN": {"without_the_guest": {"stacking": "cubic", "neighbours_ang": "4 As at 2.459", "bader_charge_e": 2.11}, "neighbours_ang": "3 As at 2.552, 1 As at 2.557", "move_off_the_site_ang": 0.0, "bader_charge_e": 1.6, "gap_on_a_mesh_that_misses_the_band_edges_eV": 2.04}}], "clean_fault_r2SCAN": {"energy_mJ_per_m2": 27.0, "expansion_along_the_normal_ang": 0.024, "volume_for_each_site_ang3": 22.91}, "perfect_crystal_r2SCAN": {"space_group": "F-43m (216)", "unstrained_cell_to_which_the_indices_refer": {"a_ang": 5.679, "b_ang": 5.679, "c_ang": 5.679, "alpha": 90.0, "beta": 90.0, "gamma": 90.0}, "bulk_modulus_at_fixed_shape_and_sites_GPa": 76, "unstrained_gap_eV": 1.81}, "structures_r2SCAN": {"about": "The atoms are those nearest the guest, in Å from it, with z along the fault's normal.", "cell_ang": [[12.047, -6.955, 0.0], [0.0, 13.91, 0.0], [0.0, 0.0, 26.253]], "at_a_height_of_0.41_ang": ["Mg 0.000 0.000 0.000", "As -2.090 -1.207 -0.852", "As 0.001 2.414 -0.852", "As 2.091 -1.207 -0.852", "As 0.001 0.001 2.567", "Al -2.028 -1.170 -3.274", "Al 0.001 2.342 -3.274", "Al 1.989 3.499 -0.012", "Al 2.028 -1.170 -3.274", "Al 4.025 -0.027 -0.012", "Al -2.036 -3.472 -0.013", "Al 2.036 -3.472 -0.012", "Al -4.024 -0.027 -0.013", "Al -1.989 3.499 -0.012", "Al -1.991 -1.150 3.312", "Al 0.001 2.301 3.312", "Al 1.993 -1.150 3.312", "As 0.000 0.000 -4.086"], "at_the_reference": ["Mg 0.000 0.000 0.000", "As 2.083 1.203 -0.854", "As 0.000 -2.405 -0.854", "As -2.083 1.202 -0.854", "As 0.000 0.000 2.557", "Al -1.993 -1.151 3.298", "Al 1.993 -1.151 3.298", "Al 0.000 2.301 3.298", "Al 2.033 3.471 -0.022", "Al 4.022 0.026 -0.022", "Al -1.989 -3.496 -0.022", "Al 1.989 -3.497 -0.021", "Al -4.023 0.026 -0.022", "Al -2.034 3.470 -0.022", "Al 2.033 1.174 -3.270", "Al 0.000 -2.348 -3.270", "Al -2.034 1.174 -3.271"]}, "run_times": ["r²SCAN relaxation of the perfect crystal, in the DFT code (2 atoms): 7 s on 8 vCPUs (AMD EPYC).", "r²SCAN relaxation of a fault, with single points of it and of the perfect crystal, in the DFT code, 2 runs (16 to 28 atoms): 43 to 103 s each on 16 vCPUs (AMD EPYC).", "a search of a guest's sites and forms on the learned potential PET-MAD (192 atoms): 70 s on 16 vCPUs (Intel Xeon).", "r²SCAN runs of the wide cell without a guest, in the DFT code, 2 runs (192 atoms): 42 to 117 s each on 16 vCPUs (AMD EPYC, AMD EPYC 9755).", "r²SCAN relaxation and single point of a guest at one site, in the DFT code, 5 runs (192 atoms): 386 to 1,082 s each on 16 vCPUs (AMD EPYC, Intel Xeon).", "HSE06 single points on r²SCAN's structures, in the DFT code (192 atoms): 2,264 s on 32 vCPUs (AMD EPYC 9755).", "PBEsol search for the perfect crystal's volume, in the DFT code (2 atoms): 4 s on 8 vCPUs (AMD EPYC).", "PBEsol single points on r²SCAN's structures, in the DFT code, 3 runs (192 atoms): 221 to 272 s each on 16 vCPUs (AMD EPYC 9755, Intel Xeon 6975P-C, Intel Xeon Platinum 8488C)."]}